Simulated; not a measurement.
{"material": "Pbca HfO₂(010) on F-43m AlP(110)", "family": "junctions of semiconductors and insulators", "design": {"substrate": "AlP", "film": "HfO2 Pbca", "fit": 1}, "method": "One abrupt interface between two stoichiometric slabs in vacuum, at 0 K, with the film strained to the substrate. Indices are on the axes of each space group's standard setting. Each crystal was relaxed beforehand in r²SCAN+rVV10 in VASP. The learned potential PET-MAD ranked its faces and endings, and with D3 chose the arrangement, and but for magnetic metals and some other magnets set the film's thinning and inner displacements and each slab's far face, which DFT holds as they are. r²SCAN+rVV10 in our DFT code (PAW, 480 eV, dipole correction) relaxed up to 6 Å on each side of the interface, and the same atoms of each slab alone, for up to three pairs of endings. The values are those of the pair with the highest work of separation less the cost of its two cuts, which is the potential's less what the bare slabs gain in DFT. Band edges are those of the unstrained bulk crystals in HSE06, plus any spin–orbit shift from r²SCAN in VASP, lined up by the atoms' potentials in each slab's middle, and followed to the interface along any field there.", "check_against_measurements": {"summary": "The valence offsets were compared with published measurements on 103 pairs, whatever face was measured, and the conduction offsets on 40, many of them derived from measured gaps. They were 0.91 and 0.93 eV off (root mean square). Half of the valence offsets were within 0.38 eV, but 19 missed by over 1 eV, and the worst by 3.9 eV. Sorted afterwards, those with a face that is said to be made neutral by a partly filled plane, or with a warning of a field, did no better than predicting no change, and those with a gap of over 6 eV were about 1.2 eV off. The work and the dipole are unchecked. About a fifth of the library was added after this comparison: most of its magnets, ordered alloys and semimetals, every crystal of over 24 atoms, and those with Pr, Nd or a noble gas.", "properties": {"valence offset": {"bar": "missed, with a mean error in a change of 0.92 eV, against a bar of 0.35 and 1.76 for predicting no change", "least_change_taken_as_resolved": "0.95 eV"}, "conduction offset": {"bar": "missed, with a mean error in a change of 0.70 eV, against a bar of 0.35 and 1.42 for predicting no change", "least_change_taken_as_resolved": "0.95 eV"}}}, "known_limit": "Our DFT code often warns that a k-mesh, which is shifted off Γ, lacks the crystal's symmetry. For 107 bulk crystals with that warning, the HSE06 gaps were within 0.1 eV of VASP's. Its effect on the slabs is untested.", "warnings": ["Nothing tests how far the two crystals would react in time, or whether this interface could be grown. Other faces, endings or oxygen contents can give very different values."], "substrate": {"formula": "AlP", "space_group": "F-43m", "lattice_lengths_A": [5.464, 5.464, 5.464], "face": "(110)", "cells_in_the_ending": 1, "outer_planes_before_relaxing": "AlP, AlP at 1.9 Å", "on_the_relaxed_bare_face": "each element's outermost atom lies at a depth of 0.0 Å for P and 0.6 Å for Al", "hse06_gap_eV": 2.27, "r2scan_rvv10_gap_without_spin_orbit_coupling_eV": 1.86, "spin_orbit_coupling_included": false, "bare_ionisation_energy_eV": 6.29, "bare_electron_affinity_eV": 4.03}, "film": {"formula": "HfO2", "space_group": "Pbca", "lattice_lengths_A": [5.037, 9.968, 5.214], "face": "(010)", "cells_in_the_ending": 1, "outer_planes_before_relaxing": "O₂, Hf₂ at 0.9 Å, O₂ at 1.8 Å, O₂ at 2.3 Å", "on_the_relaxed_bare_face": "each element's outermost atom lies at a depth of 0.0 Å for O and 1.0 Å for Hf", "note": "The lattice lengths are the unstrained crystal's, and the bare levels the strained film's.", "hse06_gap_eV": 6.01, "r2scan_rvv10_gap_without_spin_orbit_coupling_eV": 4.88, "spin_orbit_coupling_included": true, "bare_ionisation_energy_eV": 8.79, "bare_electron_affinity_eV": 2.78}, "fit": "3 cells of HfO₂(010) on 4 of AlP(110), with [001] along [001], in 84.4 Å² and 224 atoms; the film is strained by +4.8% and +2.3% in the plane and −3.0% along its normal", "values": {"valence_offset_eV": -3.34, "conduction_offset_eV": 0.4, "work_of_separation_J_per_m2": 2.02, "shortest_distance_across_A": 1.79, "interface_dipole_eV": -0.84, "alignment": "straddling (type I), with the lower conduction edge in AlP and the higher valence edge in AlP"}, "standard_errors": {}, "definitions": {"valence_offset_eV": "The film's valence edge less the substrate's.", "conduction_offset_eV": "The film's conduction edge less the substrate's.", "work_of_separation_J_per_m2": "The energy to part the interface into two relaxed slabs, with the film still strained.", "shortest_distance_across_A": "The shortest distance between an atom of the substrate and one of the film.", "interface_dipole_eV": "How far joining raises the film's levels against the substrate's, from where a common vacuum level puts them."}, "search": ["the learned potential PET-MAD, with D3's dispersion, relaxed 32 placings, and has a work of separation of 2.02 J/m² for this one", "AlP ends, before relaxing and in one cell of its face, in AlP, AlP at 1.9 Å", "HfO₂ ends, before relaxing and in one cell of its face, in O₂, Hf₂ at 0.9 Å, O₂ at 1.8 Å, O₂ at 2.3 Å"], "other_endings": [], "bonding": "shortest distance across 1.79 Å (O–Al, the film's atom first); contacts within 1.17 times their covalent radii and 0.7 Å of both atoms' shortest: O–Al 5.9 per nm² at 1.79–1.95 Å, Hf–P 7.1 per nm² at 2.69–3.07 Å", "structure": {"cell_A": [[0.0, 5.464, 0.0], [-15.453, 0.0, 0.0], [0.0, 0.0, 51.2]], "symbols": "Al P Al P Al P Al P Al P Al P Al P Al P Al P Al P Al P Al P Al P Al P Al P Al P Al P Al P Al P Al P Al P Al P Al P Al P Al P Al P Al P Al P Al P Al P Al P Al P Al P Al P Al P Al P Al P Al P Al P Al P O O Hf Hf O O O O Hf Hf O O O O Hf Hf O O O O Hf Hf O O O O Hf Hf O O O O Hf Hf O O O O Hf Hf O O O O Hf Hf O O O O Hf Hf O O O O Hf Hf O O O O Hf Hf O O O O Hf Hf O O O O Hf Hf O O O O Hf Hf O O O O Hf Hf O O O O Hf Hf O O O O Hf Hf O O O O Hf Hf O O O O Hf Hf O O O O Hf Hf O O O O Hf Hf O O O O Hf Hf O O O O Hf Hf O O O O Hf Hf O O", "substrate_atoms": 80, "positions_from_the_learned_potential_A": [[-9.66, 2.33, 7.36], [-11.6, 1.22, 6.75], [-11.59, 0.0, 8.77], [-9.66, 4.1, 8.87], [-9.66, 2.72, 10.81], [-11.59, 1.34, 10.77], [-11.59, 0.0, 12.71], [-9.66, 4.1, 12.71], [-9.66, 2.73, 14.64], [-11.59, 1.37, 14.64], [-11.59, 0.0, 16.58], [-9.66, 4.1, 16.58], [-9.66, 2.73, 18.51], [-11.59, 1.37, 18.51], [-11.59, 0.02, 20.46], [-9.67, 4.07, 20.47], [-9.62, 2.77, 22.5], [-11.59, 1.48, 22.31], [-11.6, 0.01, 24.12], [-9.64, 4.17, 24.43], [-5.8, 2.33, 7.36], [-7.73, 1.22, 6.75], [-7.73, 0.0, 8.77], [-5.8, 4.1, 8.87], [-5.79, 2.72, 10.81], [-7.73, 1.34, 10.77], [-7.73, 0.0, 12.71], [-5.8, 4.1, 12.71], [-5.8, 2.73, 14.64], [-7.73, 1.37, 14.64], [-7.73, 0.0, 16.58], [-5.8, 4.1, 16.58], [-5.8, 2.73, 18.51], [-7.73, 1.37, 18.51], [-7.75, 5.42, 20.39], [-5.8, 4.08, 20.41], [-5.76, 2.59, 22.25], [-7.73, 1.33, 22.28], [-7.46, 5.31, 24.05], [-5.74, 3.73, 24.25], [-1.94, 2.33, 7.36], [-3.87, 1.22, 6.75], [-3.86, 0.0, 8.77], [-1.93, 4.1, 8.87], [-1.93, 2.72, 10.81], [-3.86, 1.34, 10.77], [-3.86, 0.0, 12.71], [-1.93, 4.1, 12.71], [-1.93, 2.73, 14.64], [-3.86, 1.37, 14.64], [-3.86, 0.0, 16.58], [-1.93, 4.1, 16.58], [-1.93, 2.73, 18.51], [-3.86, 1.37, 18.51], [-3.83, 5.4, 20.37], [-1.92, 4.06, 20.45], [-1.96, 2.73, 22.45], [-3.83, 1.28, 22.24], [-3.98, 5.28, 24.05], [-1.95, 4.0, 24.43], [-13.53, 2.33, 7.36], [-0.0, 1.22, 6.75], [-0.0, 0.0, 8.77], [-13.52, 4.1, 8.87], [-13.52, 2.72, 10.81], [-15.45, 1.34, 10.77], [0.0, 0.0, 12.71], [-13.52, 4.1, 12.71], [-13.52, 2.73, 14.64], [0.0, 1.37, 14.64], [0.0, 0.0, 16.58], [-13.52, 4.1, 16.58], [-13.52, 2.73, 18.51], [0.0, 1.37, 18.51], [-0.0, 0.01, 20.48], [-13.53, 4.1, 20.47], [-13.56, 2.8, 22.5], [-0.03, 1.41, 22.39], [-0.2, 0.23, 24.43], [-13.57, 4.19, 24.37], [-3.96, 4.31, 44.45], [-1.38, 3.5, 44.45], [-3.0, 2.94, 43.43], [-0.42, 4.87, 43.43], [-1.72, 1.03, 42.7], [-14.6, 1.32, 42.7], [-1.81, 3.92, 42.03], [-4.39, 3.89, 42.03], [-0.5, 2.27, 41.27], [-3.07, 0.08, 41.27], [-15.32, 0.51, 40.36], [-2.44, 1.84, 40.36], [-2.47, 4.6, 39.54], [-15.35, 3.21, 39.54], [-3.09, 2.75, 38.63], [-0.51, 5.06, 38.63], [-4.34, 1.09, 37.77], [-1.76, 1.26, 37.77], [-14.65, 3.99, 37.29], [-1.77, 3.82, 37.29], [-0.44, 2.32, 36.43], [-3.02, 0.02, 36.43], [-1.08, 0.49, 35.51], [-3.66, 1.86, 35.51], [-3.65, 4.59, 34.71], [-1.08, 3.22, 34.71], [-3.02, 2.75, 33.8], [-0.45, 5.06, 33.8], [-1.77, 1.09, 32.94], [-14.65, 1.26, 32.94], [-1.76, 3.99, 32.45], [-4.34, 3.82, 32.46], [-0.52, 2.32, 31.6], [-3.09, 0.02, 31.6], [-15.32, 0.5, 30.66], [-2.45, 1.86, 30.65], [-2.45, 4.58, 29.87], [-15.31, 3.23, 29.87], [-3.15, 2.77, 28.96], [-0.51, 5.02, 29.0], [-4.36, 1.23, 27.95], [-1.78, 1.18, 28.1], [-14.69, 4.03, 27.55], [-1.78, 3.79, 27.63], [-0.51, 2.29, 26.76], [-2.97, 0.01, 26.8], [-1.53, 0.99, 25.63], [-4.24, 0.9, 25.48], [-9.11, 4.31, 44.45], [-6.54, 3.5, 44.45], [-8.15, 2.94, 43.43], [-5.57, 4.87, 43.43], [-6.88, 1.03, 42.7], [-4.3, 1.32, 42.7], [-6.97, 3.92, 42.03], [-9.54, 3.89, 42.03], [-5.65, 2.27, 41.27], [-8.22, 0.08, 41.27], [-5.02, 0.51, 40.36], [-7.59, 1.84, 40.36], [-7.62, 4.6, 39.54], [-5.04, 3.21, 39.54], [-8.24, 2.75, 38.63], [-5.66, 5.06, 38.63], [-9.49, 1.09, 37.77], [-6.91, 1.26, 37.77], [-4.35, 3.99, 37.29], [-6.92, 3.82, 37.29], [-5.6, 2.32, 36.43], [-8.17, 0.02, 36.43], [-6.23, 0.49, 35.51], [-8.81, 1.86, 35.51], [-8.8, 4.59, 34.71], [-6.23, 3.22, 34.71], [-8.18, 2.75, 33.8], [-5.6, 5.06, 33.8], [-6.93, 1.09, 32.94], [-4.35, 1.26, 32.94], [-6.92, 3.99, 32.45], [-9.49, 3.82, 32.46], [-5.67, 2.32, 31.6], [-8.24, 0.02, 31.6], [-5.0, 0.51, 30.58], [-7.58, 1.83, 30.63], [-7.58, 4.57, 29.84], [-5.02, 3.25, 29.86], [-8.23, 2.77, 28.95], [-5.68, 5.01, 28.9], [-9.56, 1.19, 28.18], [-6.95, 1.11, 28.0], [-4.34, 4.03, 27.53], [-6.94, 3.67, 27.5], [-5.71, 2.09, 26.51], [-8.36, 0.07, 26.83], [-6.87, 0.75, 25.51], [-9.27, 1.43, 25.76], [-14.26, 4.31, 44.45], [-11.69, 3.5, 44.45], [-13.3, 2.94, 43.43], [-10.72, 4.87, 43.43], [-12.03, 1.03, 42.7], [-9.45, 1.32, 42.7], [-12.12, 3.92, 42.03], [-14.69, 3.89, 42.03], [-10.8, 2.27, 41.27], [-13.37, 0.08, 41.27], [-10.17, 0.51, 40.36], [-12.74, 1.84, 40.36], [-12.77, 4.6, 39.54], [-10.19, 3.21, 39.54], [-13.39, 2.75, 38.63], [-10.81, 5.06, 38.63], [-14.64, 1.09, 37.77], [-12.06, 1.26, 37.77], [-9.5, 3.99, 37.29], [-12.07, 3.82, 37.29], [-10.75, 2.32, 36.43], [-13.32, 0.02, 36.43], [-11.38, 0.49, 35.51], [-13.96, 1.86, 35.51], [-13.95, 4.59, 34.71], [-11.38, 3.22, 34.71], [-13.33, 2.75, 33.8], [-10.75, 5.06, 33.8], [-12.08, 1.09, 32.94], [-9.5, 1.26, 32.94], [-12.07, 3.99, 32.45], [-14.64, 3.82, 32.46], [-10.82, 2.32, 31.6], [-13.39, 0.02, 31.6], [-10.19, 0.48, 30.68], [-12.75, 1.84, 30.63], [-12.77, 4.57, 29.86], [-10.18, 3.25, 29.89], [-13.39, 2.76, 28.93], [-10.88, 5.04, 29.01], [-14.67, 1.2, 28.07], [-12.11, 1.19, 28.04], [-9.54, 4.02, 27.66], [-12.1, 3.83, 27.53], [-10.74, 2.29, 26.71], [-13.38, 0.05, 26.7], [-11.85, 0.99, 25.6], [-14.59, 1.26, 25.58]], "relaxed_positions_A": [[-9.66, 2.33, 7.36], [-11.6, 1.22, 6.75], [-11.59, 0.0, 8.77], [-9.66, 4.1, 8.87], [-9.66, 2.72, 10.81], [-11.59, 1.34, 10.77], [-11.59, 0.0, 12.71], [-9.66, 4.1, 12.71], [-9.66, 2.73, 14.64], [-11.59, 1.37, 14.64], [-11.59, 0.0, 16.58], [-9.66, 4.1, 16.58], [-9.66, 2.73, 18.51], [-11.59, 1.37, 18.51], [-11.59, 0.02, 20.45], [-9.67, 4.07, 20.49], [-9.62, 2.78, 22.51], [-11.59, 1.48, 22.32], [-11.6, 0.03, 24.13], [-9.65, 4.17, 24.49], [-5.8, 2.33, 7.36], [-7.73, 1.22, 6.75], [-7.73, 0.0, 8.77], [-5.8, 4.1, 8.87], [-5.79, 2.72, 10.81], [-7.73, 1.34, 10.77], [-7.73, 0.0, 12.71], [-5.8, 4.1, 12.71], [-5.8, 2.73, 14.64], [-7.73, 1.37, 14.64], [-7.73, 0.0, 16.58], [-5.8, 4.1, 16.58], [-5.8, 2.73, 18.51], [-7.73, 1.37, 18.51], [-7.75, 5.42, 20.39], [-5.8, 4.08, 20.43], [-5.76, 2.59, 22.27], [-7.74, 1.33, 22.31], [-7.46, 5.32, 24.08], [-5.73, 3.74, 24.29], [-1.94, 2.33, 7.36], [-3.87, 1.22, 6.75], [-3.86, 0.0, 8.77], [-1.93, 4.1, 8.87], [-1.93, 2.72, 10.81], [-3.86, 1.34, 10.77], [-3.86, 0.0, 12.71], [-1.93, 4.1, 12.71], [-1.93, 2.73, 14.64], [-3.86, 1.37, 14.64], [-3.86, 0.0, 16.58], [-1.93, 4.1, 16.58], [-1.93, 2.73, 18.51], [-3.86, 1.37, 18.51], [-3.83, 5.39, 20.36], [-1.91, 4.06, 20.47], [-1.94, 2.73, 22.45], [-3.82, 1.27, 22.27], [-3.95, 5.28, 24.08], [-1.92, 3.95, 24.49], [-13.53, 2.33, 7.36], [-0.0, 1.22, 6.75], [-0.0, 0.0, 8.77], [-13.52, 4.1, 8.87], [-13.52, 2.72, 10.81], [-15.45, 1.34, 10.77], [0.0, 0.0, 12.71], [-13.52, 4.1, 12.71], [-13.52, 2.73, 14.64], [0.0, 1.37, 14.64], [0.0, 0.0, 16.58], [-13.52, 4.1, 16.58], [-13.52, 2.73, 18.51], [0.0, 1.37, 18.51], [0.0, 0.02, 20.47], [-13.53, 4.1, 20.48], [-13.56, 2.8, 22.49], [-0.02, 1.4, 22.41], [-0.18, 0.22, 24.45], [-13.56, 4.17, 24.41], [-3.97, 4.37, 44.44], [-1.4, 3.56, 44.44], [-3.01, 3.0, 43.42], [-0.43, 4.93, 43.42], [-1.74, 1.09, 42.69], [-14.61, 1.38, 42.69], [-1.83, 3.98, 42.02], [-4.4, 3.95, 42.02], [-0.51, 2.33, 41.26], [-3.08, 0.14, 41.26], [-15.33, 0.57, 40.35], [-2.45, 1.9, 40.35], [-2.48, 4.66, 39.53], [-15.36, 3.27, 39.53], [-3.1, 2.81, 38.62], [-0.52, 5.12, 38.62], [-4.35, 1.15, 37.76], [-1.77, 1.32, 37.76], [-14.66, 4.05, 37.28], [-1.78, 3.88, 37.28], [-0.46, 2.38, 36.42], [-3.03, 0.08, 36.42], [-1.09, 0.55, 35.5], [-3.67, 1.92, 35.5], [-3.66, 4.65, 34.7], [-1.09, 3.28, 34.7], [-3.04, 2.81, 33.79], [-0.46, 5.12, 33.79], [-1.79, 1.15, 32.93], [-14.66, 1.32, 32.93], [-1.78, 4.05, 32.45], [-4.35, 3.88, 32.45], [-0.53, 2.38, 31.59], [-3.1, 0.08, 31.59], [-15.34, 0.56, 30.67], [-2.48, 1.93, 30.67], [-2.47, 4.66, 29.87], [-15.33, 3.3, 29.89], [-3.15, 2.83, 28.96], [-0.5, 5.09, 28.98], [-4.37, 1.27, 27.99], [-1.79, 1.28, 28.12], [-14.68, 4.09, 27.57], [-1.77, 3.86, 27.65], [-0.54, 2.35, 26.71], [-2.97, 0.07, 26.85], [-1.51, 0.95, 25.68], [-4.23, 0.92, 25.5], [-9.12, 4.37, 44.44], [-6.55, 3.56, 44.44], [-8.16, 3.0, 43.42], [-5.58, 4.93, 43.42], [-6.89, 1.09, 42.69], [-4.31, 1.38, 42.69], [-6.98, 3.98, 42.02], [-9.55, 3.95, 42.02], [-5.66, 2.33, 41.26], [-8.23, 0.14, 41.26], [-5.03, 0.57, 40.35], [-7.6, 1.9, 40.35], [-7.63, 4.66, 39.53], [-5.06, 3.27, 39.53], [-8.25, 2.81, 38.62], [-5.68, 5.12, 38.62], [-9.5, 1.15, 37.76], [-6.92, 1.32, 37.76], [-4.36, 4.05, 37.28], [-6.94, 3.88, 37.28], [-5.61, 2.38, 36.42], [-8.18, 0.08, 36.42], [-6.24, 0.55, 35.5], [-8.82, 1.92, 35.5], [-8.82, 4.65, 34.7], [-6.24, 3.28, 34.7], [-8.19, 2.81, 33.79], [-5.61, 5.12, 33.79], [-6.94, 1.15, 32.93], [-4.36, 1.32, 32.93], [-6.93, 4.05, 32.45], [-9.5, 3.88, 32.45], [-5.68, 2.38, 31.59], [-8.25, 0.08, 31.59], [-5.03, 0.56, 30.61], [-7.6, 1.9, 30.65], [-7.6, 4.63, 29.85], [-5.04, 3.29, 29.88], [-8.25, 2.81, 28.94], [-5.69, 5.05, 28.9], [-9.57, 1.25, 28.2], [-6.95, 1.16, 28.03], [-4.34, 4.08, 27.57], [-6.93, 3.73, 27.53], [-5.7, 2.11, 26.49], [-8.36, 0.12, 26.86], [-6.86, 0.76, 25.54], [-9.25, 1.47, 25.77], [-14.27, 4.37, 44.44], [-11.7, 3.56, 44.44], [-13.31, 3.0, 43.42], [-10.74, 4.93, 43.42], [-12.04, 1.09, 42.69], [-9.46, 1.38, 42.69], [-12.13, 3.98, 42.02], [-14.7, 3.95, 42.02], [-10.81, 2.33, 41.26], [-13.39, 0.14, 41.26], [-10.18, 0.57, 40.35], [-12.75, 1.9, 40.35], [-12.78, 4.66, 39.53], [-10.21, 3.27, 39.53], [-13.4, 2.81, 38.62], [-10.83, 5.12, 38.62], [-14.65, 1.15, 37.76], [-12.08, 1.32, 37.76], [-9.51, 4.05, 37.28], [-12.09, 3.88, 37.28], [-10.76, 2.38, 36.42], [-13.34, 0.08, 36.42], [-11.39, 0.55, 35.5], [-13.97, 1.92, 35.5], [-13.97, 4.65, 34.7], [-11.39, 3.28, 34.7], [-13.34, 2.81, 33.79], [-10.76, 5.12, 33.79], [-12.09, 1.15, 32.93], [-9.51, 1.32, 32.93], [-12.08, 4.05, 32.45], [-14.65, 3.88, 32.45], [-10.83, 2.38, 31.59], [-13.4, 0.08, 31.59], [-10.21, 0.54, 30.7], [-12.77, 1.91, 30.64], [-12.79, 4.64, 29.87], [-10.2, 3.3, 29.91], [-13.39, 2.81, 28.91], [-10.89, 5.11, 28.99], [-14.68, 1.27, 28.08], [-12.12, 1.26, 28.06], [-9.54, 4.08, 27.68], [-12.09, 3.89, 27.57], [-10.73, 2.36, 26.65], [-13.38, 0.12, 26.69], [-11.83, 1.02, 25.61], [-14.59, 1.3, 25.58]], "largest_force_eV_per_A": 0.054}, "notes_on_the_results": {"warnings": ["In the slab of HfO₂, the elements' potentials have shifted from the bulk's by amounts that differ by 0.34 eV, and their mean places its edges."]}, "run_times": ["structure search with the learned potential PET-MAD and D3 (224 atoms): 368 s on 16 vCPUs (AMD EPYC).", "r²SCAN+rVV10 potentials and edges of a bulk crystal in our DFT code, 2 runs (2 to 24 atoms): 12 s each on 16 vCPUs (AMD EPYC, Intel Xeon).", "HSE06 band edges of a bulk crystal in our DFT code (2 atoms): 4 s on 16 vCPUs (AMD EPYC).", "HSE06 band edges of a bulk crystal in our DFT code (24 atoms): 25 s on 60 vCPUs (AMD EPYC).", "r²SCAN+rVV10 relaxation of a slab in our DFT code, 3 runs (80 to 224 atoms): 27 to 1,783 s each on 16 vCPUs (AMD EPYC).", "r²SCAN+rVV10 single point of a slab in our DFT code, 3 runs (80 to 224 atoms): 19 to 385 s each on 16 vCPUs (AMD EPYC)."]}